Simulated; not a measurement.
{"property": "segregation of a dopant, solute or vacancy to a planar fault", "host": "InAs", "host_structure": "zinc-blende", "fault": "antiphase boundary on (1 1 0)", "guest": "Ge on a site of As, at a charge of −1", "series": ["Guests on sites of As at the antiphase boundary on (1 1 0) in zinc-blende InAs"], "definition": "A segregation energy is that of the cell with the guest at a site, less that with it at the reference, 7.6 Å from the fault's middle. A negative one means that the fault binds the guest. The two elements change places across the boundary, so that as built like atoms bond, as many of each. As the clean fault relaxed, its two sides moved 0.6 Å sideways from the ideal structure's. The cell has a uniform background of opposite charge, and no free carriers. The record is for this charge alone, which needn't be the stable one.", "method": "r²SCAN, with plane waves and PAW, in a fixed periodic cell of 128 sites, in which the faults lie 17 Å apart and the guest 10.6 Å from its images. The learned potential PET-MAD, which knows no charge, relaxed 16 starts, with the guest or its neighbours pushed off each site. r²SCAN relaxed every atom, from each ideal site, shaken and without symmetry. The plane waves faded out smoothly about a cutoff of 390 eV, with Gaussian smearing of 0.01 eV, and energies are taken to zero width. The k-mesh was 2×2×1, shifted off Γ. The DFT code's search for lower electronic states ran on each final structure, and included magnetic ones. HSE06 and PBEsol repeated the main sites as single points on r²SCAN's structures, at 300 and 300 eV. The structures were scaled by 0.996 for PBEsol, which brings the pure host to that functional's own volume. There is no spin–orbit coupling, and no vibration or temperature. Neighbours are listed out to 3.23 Å, or to 1.22 times the nearest one's distance if that is more.", "known_errors": "No segregation energy has been checked against a measurement. Wider or longer cells moved ten guests' energies by 0.003 eV (3%) on average, and at most by 0.019. A search with about three times the starts, and harder shakes, changed one of 32 cases drawn at random by over 0.01 eV: an interstitial H, by 0.08. None of those guests had a lone pair.", "doubts": ["Some of these results are doubtful; see the notes after them."], "segregation_energy_on_the_site_nearest_the_fault's_middle_eV": {"r2SCAN": -0.384, "HSE06": -0.383, "PBEsol": -0.342}, "agreement": "The methods agree on the sign. They span 0.042, or 11% of their mean size.", "sites": [{"height_ang": -1.09, "segregation_energy_eV": {"r2SCAN": -0.384, "HSE06": -0.383, "PBEsol": -0.342}, "r2SCAN": {"without_the_guest": {"neighbours_ang": "1 As at 2.455, 2 In at 2.674, 1 In at 2.696", "bader_charge_e": -0.57}, "neighbours_ang": "1 As at 2.458, 2 In at 2.608, 1 In at 2.627", "move_off_the_site_ang": 0.03, "bader_charge_e": -0.27, "gap_on_a_mesh_that_misses_the_band_edges_eV": 1.03}}, {"height_ang": -3.3, "segregation_energy_eV": {"r2SCAN": 0.039, "HSE06": 0.042, "PBEsol": 0.031}, "r2SCAN": {"without_the_guest": {"neighbours_ang": "1 In at 2.636, 3 In at 2.642", "bader_charge_e": -0.85}, "neighbours_ang": "2 In at 2.582, 2 In at 2.586", "move_off_the_site_ang": 0.02, "bader_charge_e": -0.56, "gap_on_a_mesh_that_misses_the_band_edges_eV": 1.09}}, {"height_ang": -5.38, "segregation_energy_eV": {"r2SCAN": -0.029}, "r2SCAN": {"without_the_guest": {"neighbours_ang": "2 In at 2.645, 1 In at 2.651, 1 In at 2.658", "bader_charge_e": -0.84}, "neighbours_ang": "2 In at 2.585, 2 In at 2.597", "move_off_the_site_ang": 0.02, "bader_charge_e": -0.55, "gap_on_a_mesh_that_misses_the_band_edges_eV": 1.17}}, {"height_ang": -7.61, "role": "the reference", "stands_at_eV": 0.0, "r2SCAN": {"without_the_guest": {"neighbours_ang": "1 In at 2.640, 3 In at 2.647", "bader_charge_e": -0.84}, "neighbours_ang": "4 In at 2.586", "move_off_the_site_ang": 0.01, "bader_charge_e": -0.55, "gap_on_a_mesh_that_misses_the_band_edges_eV": 1.24}}], "clean_fault_r2SCAN": {"energy_mJ_per_m2": 436, "expansion_along_the_normal_ang": 0.04, "volume_for_each_site_ang3": 28.57}, "perfect_crystal_r2SCAN": {"space_group": "F-43m (216)", "unstrained_cell_to_which_the_indices_refer": {"a_ang": 6.109, "b_ang": 6.109, "c_ang": 6.109, "alpha": 90.0, "beta": 90.0, "gamma": 90.0}, "bulk_modulus_at_fixed_shape_and_sites_GPa": 57, "unstrained_gap_eV": 0.09}, "structures_r2SCAN": {"about": "The atoms are those nearest the guest, in Å from it, with z along the fault's normal.", "cell_ang": [[8.64, -6.109, 0.0], [8.64, 6.109, 0.0], [0.0, 0.0, 34.639]], "at_a_height_of_-1.09_ang": ["Ge 0.000 0.000 0.000", "As 0.000 1.149 2.173", "In -2.115 -1.526 0.000", "In 2.115 -1.526 0.000", "In -0.002 1.619 -2.069", "In -2.137 2.711 2.111", "In 2.136 2.711 2.111", "As 2.170 -2.952 -2.239", "As -2.174 -2.952 -2.239", "In 0.001 -0.480 4.272", "As -0.002 0.120 -4.300", "As 4.327 -0.013 -0.022", "As -4.327 -0.013 -0.022", "As 2.147 3.173 -2.250", "As -2.151 3.173 -2.250", "In 2.186 -3.385 2.048", "In -2.187 -3.385 2.048"], "at_the_reference": ["Ge 0.000 0.000 0.000", "In -0.001 1.513 2.094", "In 2.113 -1.488 0.079", "In -2.113 -1.488 0.078", "In 0.000 1.501 -2.108", "As 2.175 -3.059 -2.077", "As -2.151 3.065 -2.096", "As 2.151 3.066 -2.097", "As -2.176 -3.061 -2.077", "As 0.001 0.045 4.313", "As 4.322 -0.011 0.006", "As -4.322 -0.011 0.006", "As 0.000 0.017 -4.330", "As 2.175 -3.059 2.236", "As -2.175 -3.058 2.236", "As 2.151 3.066 2.252", "As -2.152 3.067 2.252"]}, "notes_on_the_results": {"doubts": ["The two farthest sites differ by 0.029 eV, or 8% of the largest energy near the fault, so the reference is that uncertain."]}, "run_times": ["r²SCAN relaxation of the perfect crystal, in the DFT code (2 atoms): 10 s on 8 vCPUs (AMD EPYC).", "a search of a boundary's structures on the learned potential PET-MAD (32 atoms): 30 s on 16 vCPUs (AMD EPYC).", "r²SCAN relaxation of a fault, with single points of it and of the perfect crystal, in the DFT code (32 atoms): 606 s on 16 vCPUs (AMD EPYC 9755).", "a search of a guest's sites and forms on the learned potential PET-MAD (128 atoms): 38 s on 16 vCPUs (Intel Xeon).", "r²SCAN runs of the wide cell without a guest, in the DFT code, 2 runs (128 atoms): 33 to 507 s each on 16 vCPUs (Intel Xeon).", "r²SCAN relaxation and single point of a guest at one site, in the DFT code, 4 runs (128 atoms): 316 to 826 s each on 16 vCPUs (Intel Xeon).", "HSE06 single points on r²SCAN's structures, in the DFT code (128 atoms): 1,883 s on 32 vCPUs (Intel Xeon).", "PBEsol search for the perfect crystal's volume, in the DFT code (2 atoms): 4 s on 8 vCPUs (AMD EPYC).", "PBEsol single points on r²SCAN's structures, in the DFT code, 3 runs (128 atoms): 111 to 189 s each on 16 vCPUs (AMD EPYC, Intel Xeon 6975P-C)."]}